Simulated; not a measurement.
{"material": "Pnma PtSi(100) on F-43m GaP(110)", "family": "metals on semiconductors and insulators", "design": {"substrate": "GaP", "film": "PtSi", "fit": 1}, "method": "One abrupt interface between two stoichiometric slabs in vacuum, at 0 K, with the film strained to the substrate. Indices are on the axes of each space group's standard setting. Each crystal was relaxed beforehand in r²SCAN+rVV10 in VASP. The learned potential PET-MAD ranked its faces and endings, and with D3 chose the arrangement, and but for magnetic metals and some other magnets set the film's thinning and inner displacements and each slab's far face, which DFT holds as they are. r²SCAN+rVV10 in our DFT code (PAW, 480 eV, dipole correction) relaxed up to 6 Å on each side of the interface, and the same atoms of each slab alone, for up to three pairs of endings. The values are those of the pair with the highest work of separation less the cost of its two cuts, which is the potential's less what the bare slabs gain in DFT. Band edges are those of the unstrained bulk crystals in HSE06, plus any spin–orbit shift from r²SCAN in VASP, lined up by the atoms' potentials in each slab's middle, and followed to the interface along any field there.", "check_against_measurements": {"summary": "The barriers were compared with published measurements on 249 pairs, whatever face was measured and with a pair's two barriers related by its measured gap, and were 0.45 eV off for electrons and 0.53 for holes (root mean square), with the largest misses on wide gaps. Their differences between two substrates under one metal beat predicting none, though for electrons only narrowly without the gaps of over 5 eV, but those between two metals on one substrate didn't: they were 0.44 eV off against 0.38, though 70% of those measured at 0.2 eV or more had the right sign. The works were compared with those of 62 pairs, mostly from liquid drops on ceramics or glass and then raised by 28% (the median by which the solid metals' calculated surface energies exceed their liquids' measured surface tensions), and were 0.76 J/m² too high on average, most of all on nitrides, SiC and diamond, and their differences were worse than predicting none (1.04 against 0.54 J/m²). The dipole is unchecked. Where two metals' barriers were calculated to differ by 0.65 eV or more, the measured difference was typically a third of that, so a ranking of metals is the calculation's, and may not hold in real contacts. The 25 electron barriers that were calculated at 0.6 eV or less, with 1.5 eV or more for holes, were 0.5 eV too low on average. About a fifth of the library was added after this comparison: most of its magnets, ordered alloys and semimetals, every crystal of over 24 atoms, and those with Pr, Nd or a noble gas. Eleven electron barriers with those metals, seven of them Cr's, were then 0.77 eV off, or 0.43 without Cr on BN, which was 2.2 eV too low. Three more were stopped unfinished.", "properties": {"electron barrier": {"bar": "missed, with an error in a change of substrate of 0.63 eV, against a bar of 0.40 and 1.31 for predicting no change", "least_change_taken_as_resolved": "0.65 eV"}, "hole barrier": {"bar": "missed, with an error in a change of substrate of 0.80 eV, against a bar of 0.40 and 1.71 for predicting no change", "least_change_taken_as_resolved": "0.8 eV"}}, "failed": {"a barrier's change between two metals on one substrate": "an error of 0.44 eV, against a bar of 0.40 and 0.38 for predicting no change", "work of separation": "an error in a change of 1.04 J/m², against a bar of 0.45 and 0.54 for predicting no change"}}, "known_limit": "Against measurements of liquid metals on crystals with a gap, this method's works of separation did worse than predicting no change. They are those of ideal, clean faces, and can be many times the measured ones, above all on diamond, SiC and nitrides. Our DFT code often warns that a k-mesh, which is shifted off Γ, lacks the crystal's symmetry. For 107 bulk crystals with that warning, the HSE06 gaps were within 0.1 eV of VASP's. Its effect on the slabs is untested.", "warnings": ["Nothing tests how far the two crystals would react in time, or whether this interface could be grown. Other faces, endings or oxygen contents can give very different values."], "substrate": {"formula": "GaP", "space_group": "F-43m", "lattice_lengths_A": [5.434, 5.434, 5.434], "face": "(110)", "cells_in_the_ending": 1, "outer_planes_before_relaxing": "GaP, GaP at 1.9 Å", "on_the_relaxed_bare_face": "each element's outermost atom lies at a depth of 0.0 Å for P and 0.6 Å for Ga", "hse06_gap_eV": 2.21, "r2scan_rvv10_gap_without_spin_orbit_coupling_eV": 1.79, "spin_orbit_coupling_included": true, "bare_ionisation_energy_eV": 5.75, "bare_electron_affinity_eV": 3.53}, "film": {"formula": "PtSi", "space_group": "Pnma", "lattice_lengths_A": [5.611, 3.606, 5.932], "face": "(100)", "cells_in_the_ending": 1, "outer_planes_before_relaxing": "Si, Pt₂ at 1.0 Å, Si at 2.0 Å, Si at 2.8 Å", "on_the_relaxed_bare_face": "each element's outermost atom lies at a depth of 0.0 Å for Si and 0.8 Å for Pt", "note": "The lattice lengths are the unstrained crystal's, and the bare levels the strained film's.", "bare_work_function_eV": 5.08}, "fit": "6 cells of PtSi(100) on 6 of GaP(110), with [010] along [001], in 125.3 Å² and 240 atoms; the film is strained by +0.5% and −2.8% in the plane and +1.3% along its normal", "values": {"electron_barrier_eV": 1.24, "hole_barrier_eV": 0.97, "work_of_separation_J_per_m2": 1.38, "shortest_distance_across_A": 2.21, "interface_dipole_eV": 0.31}, "standard_errors": {}, "definitions": {"electron_barrier_eV": "The substrate's conduction edge less the Fermi level.", "hole_barrier_eV": "The Fermi level less the substrate's valence edge.", "work_of_separation_J_per_m2": "The energy to part the interface into two relaxed slabs, with the film still strained.", "shortest_distance_across_A": "The shortest distance between an atom of the substrate and one of the film.", "interface_dipole_eV": "How far joining raises the film's levels against the substrate's, from where a common vacuum level puts them."}, "search": ["the learned potential PET-MAD, with D3's dispersion, relaxed 32 placings, and has a work of separation of 1.44 J/m² for this one", "GaP ends, before relaxing and in one cell of its face, in GaP, GaP at 1.9 Å", "PtSi ends, before relaxing and in one cell of its face, in Si, Pt₂ at 1.0 Å, Si at 2.0 Å, Si at 2.8 Å"], "other_endings": [], "bonding": "shortest distance across 2.21 Å (Si–P, the film's atom first); contacts within 1.17 times their covalent radii and 0.7 Å of both atoms' shortest: Si–P 3.2 per nm² at 2.21–2.36 Å, Si–Ga 3.2 per nm² at 2.34–2.66 Å, Pt–P 2.4 per nm² at 2.47–2.52 Å, Pt–Ga 4.8 per nm² at 2.51–2.96 Å", "structure": {"cell_A": [[0.0, 10.869, 0.0], [-11.528, 0.0, 0.0], [0.0, 0.0, 46.08]], "symbols": "Ga P Ga P Ga P Ga P Ga P Ga P Ga P Ga P Ga P Ga P Ga P Ga P Ga P Ga P Ga P Ga P Ga P Ga P Ga P Ga P Ga P Ga P Ga P Ga P Ga P Ga P Ga P Ga P Ga P Ga P Ga P Ga P Ga P Ga P Ga P Ga P Ga P Ga P Ga P Ga P Ga P Ga P Ga P Ga P Ga P Ga P Ga P Ga P Ga P Ga P Ga P Ga P Ga P Ga P Ga P Ga P Ga P Ga P Ga P Ga P Si Pt Pt Si Si Pt Pt Si Si Pt Pt Si Si Pt Pt Si Si Pt Pt Si Si Pt Pt Si Si Pt Pt Si Si Pt Pt Si Si Pt Pt Si Si Pt Pt Si Si Pt Pt Si Si Pt Pt Si Si Pt Pt Si Si Pt Pt Si Si Pt Pt Si Si Pt Pt Si Si Pt Pt Si Si Pt Pt Si Si Pt Pt Si Si Pt Pt Si Si Pt Pt Si Si Pt Pt Si Si Pt Pt Si Si Pt Pt Si Si Pt Pt Si Si Pt Pt Si Si Pt Pt Si Si Pt Pt Si Si Pt Pt Si Si Pt Pt Si", "substrate_atoms": 120, "positions_from_the_learned_potential_A": [[-5.77, 2.34, 7.49], [-7.69, 1.2, 6.89], [-7.69, 0.0, 8.94], [-5.77, 4.08, 9.03], [-5.76, 2.7, 10.95], [-7.69, 1.34, 10.92], [-7.69, 0.0, 12.85], [-5.76, 4.08, 12.85], [-5.76, 2.72, 14.77], [-7.69, 1.36, 14.77], [-7.69, 0.0, 16.7], [-5.76, 4.08, 16.7], [-5.76, 2.72, 18.62], [-7.69, 1.36, 18.62], [-7.65, 10.82, 20.54], [-5.8, 4.15, 20.51], [-5.84, 2.7, 22.33], [-7.67, 1.28, 22.49], [-7.6, 0.15, 24.67], [-5.64, 3.84, 24.44], [-5.77, 7.77, 7.49], [-7.69, 6.64, 6.89], [-7.69, 5.44, 8.94], [-5.77, 9.51, 9.03], [-5.76, 8.14, 10.95], [-7.69, 6.77, 10.92], [-7.69, 5.43, 12.85], [-5.76, 9.51, 12.85], [-5.76, 8.15, 14.77], [-7.69, 6.79, 14.77], [-7.69, 5.43, 16.7], [-5.76, 9.51, 16.7], [-5.76, 8.15, 18.62], [-7.69, 6.79, 18.62], [-7.71, 5.49, 20.6], [-5.76, 9.43, 20.56], [-5.79, 8.0, 22.49], [-7.72, 6.64, 22.7], [-7.9, 5.1, 24.74], [-5.68, 9.7, 24.07], [-1.93, 2.34, 7.49], [-3.85, 1.2, 6.89], [-3.84, 0.0, 8.94], [-1.92, 4.08, 9.03], [-1.92, 2.7, 10.95], [-3.84, 1.34, 10.92], [-3.84, 0.0, 12.85], [-1.92, 4.08, 12.85], [-1.92, 2.72, 14.77], [-3.84, 1.36, 14.77], [-3.84, 0.0, 16.7], [-1.92, 4.08, 16.7], [-1.92, 2.72, 18.62], [-3.84, 1.36, 18.62], [-3.85, 10.83, 20.48], [-1.89, 4.13, 20.54], [-1.86, 2.8, 22.47], [-3.81, 1.57, 22.17], [-3.89, 0.4, 24.1], [-1.79, 4.02, 24.56], [-1.93, 7.77, 7.49], [-3.85, 6.64, 6.89], [-3.84, 5.44, 8.94], [-1.92, 9.51, 9.03], [-1.92, 8.14, 10.95], [-3.84, 6.77, 10.92], [-3.84, 5.43, 12.85], [-1.92, 9.51, 12.85], [-1.92, 8.15, 14.77], [-3.84, 6.79, 14.77], [-3.84, 5.43, 16.7], [-1.92, 9.51, 16.7], [-1.92, 8.15, 18.62], [-3.84, 6.79, 18.62], [-3.82, 5.45, 20.54], [-1.95, 9.47, 20.57], [-2.01, 8.25, 22.62], [-3.81, 6.75, 22.5], [-3.69, 5.35, 24.37], [-2.12, 9.76, 24.52], [-9.61, 2.34, 7.49], [-0.01, 1.2, 6.89], [-0.0, 0.0, 8.94], [-9.61, 4.08, 9.03], [-9.61, 2.7, 10.95], [-0.0, 1.34, 10.92], [0.0, 0.0, 12.85], [-9.61, 4.08, 12.85], [-9.61, 2.72, 14.77], [0.0, 1.36, 14.77], [0.0, 0.0, 16.7], [-9.61, 4.08, 16.7], [-9.61, 2.72, 18.62], [0.0, 1.36, 18.62], [-0.02, 10.79, 20.49], [-9.61, 4.11, 20.48], [-9.57, 2.56, 22.2], [-0.03, 1.35, 22.32], [-0.11, 0.18, 24.32], [-9.75, 3.72, 24.12], [-9.61, 7.77, 7.49], [-0.01, 6.64, 6.89], [-0.0, 5.44, 8.94], [-9.61, 9.51, 9.03], [-9.61, 8.14, 10.95], [-0.0, 6.77, 10.92], [0.0, 5.43, 12.85], [-9.61, 9.51, 12.85], [-9.61, 8.15, 14.77], [0.0, 6.79, 14.77], [0.0, 5.43, 16.7], [-9.61, 9.51, 16.7], [-9.61, 8.15, 18.62], [0.0, 6.79, 18.62], [-11.53, 5.49, 20.52], [-9.58, 9.48, 20.58], [-9.55, 8.12, 22.54], [-0.04, 6.94, 22.38], [-11.45, 5.34, 24.01], [-9.61, 9.64, 24.4], [-9.78, 4.03, 39.19], [-8.52, 5.84, 38.38], [-6.22, 4.03, 38.26], [-4.99, 5.84, 37.42], [-7.91, 4.03, 36.54], [-9.23, 5.85, 35.51], [-5.66, 4.03, 35.42], [-6.97, 5.84, 34.54], [-9.8, 4.03, 33.64], [-8.5, 5.84, 32.69], [-6.31, 4.03, 32.61], [-5.01, 5.83, 31.66], [-7.85, 4.02, 30.78], [-9.16, 5.84, 29.87], [-5.58, 4.03, 29.74], [-6.9, 5.81, 28.84], [-9.9, 4.0, 27.81], [-8.55, 5.82, 27.06], [-6.29, 3.93, 26.86], [-5.05, 5.9, 26.27], [-4.02, 4.03, 39.19], [-2.75, 5.84, 38.38], [-0.46, 4.03, 38.26], [-10.76, 5.84, 37.42], [-2.15, 4.03, 36.54], [-3.46, 5.85, 35.51], [-11.43, 4.03, 35.42], [-1.2, 5.84, 34.54], [-4.04, 4.03, 33.64], [-2.74, 5.84, 32.69], [-0.54, 4.03, 32.61], [-10.77, 5.83, 31.66], [-2.08, 4.02, 30.77], [-3.39, 5.84, 29.9], [-11.36, 4.04, 29.73], [-1.14, 5.86, 28.84], [-4.04, 3.96, 27.86], [-2.77, 5.84, 27.09], [-0.64, 3.87, 26.78], [-10.85, 5.9, 26.2], [-9.78, 7.65, 39.19], [-8.52, 9.46, 38.38], [-6.22, 7.65, 38.26], [-4.99, 9.46, 37.42], [-7.91, 7.66, 36.54], [-9.23, 9.47, 35.51], [-5.66, 7.66, 35.42], [-6.97, 9.47, 34.54], [-9.8, 7.66, 33.64], [-8.5, 9.46, 32.69], [-6.31, 7.65, 32.61], [-5.01, 9.45, 31.66], [-7.88, 7.66, 30.8], [-9.17, 9.49, 29.88], [-5.59, 7.65, 29.88], [-6.92, 9.45, 28.84], [-9.78, 7.64, 27.98], [-8.49, 9.45, 27.04], [-6.34, 7.62, 27.12], [-5.19, 9.42, 26.19], [-4.02, 7.65, 39.19], [-2.75, 9.46, 38.38], [-0.46, 7.65, 38.26], [-10.76, 9.46, 37.42], [-2.15, 7.66, 36.54], [-3.46, 9.47, 35.51], [-11.43, 7.66, 35.42], [-1.2, 9.47, 34.54], [-4.04, 7.66, 33.64], [-2.74, 9.46, 32.69], [-0.54, 7.65, 32.61], [-10.77, 9.45, 31.66], [-2.12, 7.68, 30.79], [-3.4, 9.48, 29.77], [-11.36, 7.68, 29.88], [-1.16, 9.49, 28.77], [-4.03, 7.66, 27.97], [-2.8, 9.44, 26.87], [-0.56, 7.67, 27.11], [-10.81, 9.42, 26.28], [-9.78, 0.41, 39.19], [-8.52, 2.22, 38.38], [-6.22, 0.41, 38.26], [-4.99, 2.22, 37.42], [-7.91, 0.41, 36.54], [-9.23, 2.22, 35.51], [-5.66, 0.41, 35.42], [-6.97, 2.22, 34.54], [-9.8, 0.41, 33.64], [-8.5, 2.22, 32.69], [-6.31, 0.41, 32.61], [-5.01, 2.21, 31.66], [-7.86, 0.42, 30.79], [-9.17, 2.23, 29.89], [-5.61, 0.4, 29.76], [-6.9, 2.23, 28.82], [-9.77, 0.41, 27.91], [-8.55, 2.21, 27.04], [-6.36, 0.54, 26.89], [-4.87, 2.03, 25.76], [-4.02, 0.41, 39.19], [-2.75, 2.22, 38.38], [-0.46, 0.41, 38.26], [-10.76, 2.22, 37.42], [-2.15, 0.41, 36.54], [-3.46, 2.22, 35.51], [-11.43, 0.41, 35.42], [-1.2, 2.22, 34.54], [-4.04, 0.41, 33.64], [-2.74, 2.22, 32.69], [-0.54, 0.41, 32.61], [-10.77, 2.21, 31.66], [-2.1, 0.41, 30.77], [-3.4, 2.23, 29.88], [-11.37, 0.41, 29.73], [-1.16, 2.22, 28.79], [-4.1, 0.37, 27.86], [-2.82, 2.14, 26.99], [-0.41, 0.59, 26.82], [-10.56, 2.39, 25.83]], "relaxed_positions_A": [[-5.77, 2.34, 7.49], [-7.69, 1.2, 6.89], [-7.69, 0.0, 8.94], [-5.77, 4.08, 9.03], [-5.76, 2.7, 10.95], [-7.69, 1.34, 10.92], [-7.69, 0.0, 12.85], [-5.76, 4.08, 12.85], [-5.76, 2.72, 14.77], [-7.69, 1.36, 14.77], [-7.69, 0.0, 16.7], [-5.76, 4.08, 16.7], [-5.76, 2.72, 18.62], [-7.69, 1.36, 18.62], [-7.64, 10.82, 20.56], [-5.79, 4.15, 20.51], [-5.83, 2.75, 22.36], [-7.64, 1.29, 22.52], [-7.62, 0.23, 24.75], [-5.64, 3.87, 24.51], [-5.77, 7.77, 7.49], [-7.69, 6.64, 6.89], [-7.69, 5.44, 8.94], [-5.77, 9.51, 9.03], [-5.76, 8.14, 10.95], [-7.69, 6.77, 10.92], [-7.69, 5.43, 12.85], [-5.76, 9.51, 12.85], [-5.76, 8.15, 14.77], [-7.69, 6.79, 14.77], [-7.69, 5.43, 16.7], [-5.76, 9.51, 16.7], [-5.76, 8.15, 18.62], [-7.69, 6.79, 18.62], [-7.71, 5.49, 20.6], [-5.76, 9.42, 20.57], [-5.79, 8.0, 22.52], [-7.72, 6.63, 22.71], [-7.94, 5.13, 24.77], [-5.7, 9.74, 24.06], [-1.93, 2.34, 7.49], [-3.85, 1.2, 6.89], [-3.84, 0.0, 8.94], [-1.92, 4.08, 9.03], [-1.92, 2.7, 10.95], [-3.84, 1.34, 10.92], [-3.84, 0.0, 12.85], [-1.92, 4.08, 12.85], [-1.92, 2.72, 14.77], [-3.84, 1.36, 14.77], [-3.84, 0.0, 16.7], [-1.92, 4.08, 16.7], [-1.92, 2.72, 18.62], [-3.84, 1.36, 18.62], [-3.86, 10.83, 20.49], [-1.89, 4.12, 20.54], [-1.84, 2.79, 22.48], [-3.81, 1.59, 22.17], [-3.89, 0.39, 24.07], [-1.75, 3.98, 24.57], [-1.93, 7.77, 7.49], [-3.85, 6.64, 6.89], [-3.84, 5.44, 8.94], [-1.92, 9.51, 9.03], [-1.92, 8.14, 10.95], [-3.84, 6.77, 10.92], [-3.84, 5.43, 12.85], [-1.92, 9.51, 12.85], [-1.92, 8.15, 14.77], [-3.84, 6.79, 14.77], [-3.84, 5.43, 16.7], [-1.92, 9.51, 16.7], [-1.92, 8.15, 18.62], [-3.84, 6.79, 18.62], [-3.82, 5.45, 20.55], [-1.96, 9.47, 20.58], [-2.02, 8.24, 22.62], [-3.82, 6.72, 22.54], [-3.62, 5.33, 24.42], [-2.16, 9.75, 24.51], [-9.61, 2.34, 7.49], [-0.01, 1.2, 6.89], [-0.0, 0.0, 8.94], [-9.61, 4.08, 9.03], [-9.61, 2.7, 10.95], [-0.0, 1.34, 10.92], [0.0, 0.0, 12.85], [-9.61, 4.08, 12.85], [-9.61, 2.72, 14.77], [0.0, 1.36, 14.77], [0.0, 0.0, 16.7], [-9.61, 4.08, 16.7], [-9.61, 2.72, 18.62], [0.0, 1.36, 18.62], [-0.02, 10.78, 20.49], [-9.61, 4.11, 20.49], [-9.56, 2.54, 22.2], [-0.02, 1.32, 22.34], [-0.16, 0.15, 24.34], [-9.76, 3.72, 24.11], [-9.61, 7.77, 7.49], [-0.01, 6.64, 6.89], [-0.0, 5.44, 8.94], [-9.61, 9.51, 9.03], [-9.61, 8.14, 10.95], [-0.0, 6.77, 10.92], [0.0, 5.43, 12.85], [-9.61, 9.51, 12.85], [-9.61, 8.15, 14.77], [0.0, 6.79, 14.77], [0.0, 5.43, 16.7], [-9.61, 9.51, 16.7], [-9.61, 8.15, 18.62], [0.0, 6.79, 18.62], [-11.53, 5.49, 20.53], [-9.58, 9.47, 20.58], [-9.55, 8.12, 22.55], [-0.04, 6.94, 22.38], [-11.45, 5.34, 24.0], [-9.59, 9.64, 24.41], [-9.79, 4.04, 39.2], [-8.52, 5.85, 38.39], [-6.23, 4.04, 38.28], [-5.0, 5.86, 37.44], [-7.92, 4.05, 36.55], [-9.24, 5.86, 35.52], [-5.67, 4.05, 35.43], [-6.97, 5.86, 34.56], [-9.81, 4.05, 33.65], [-8.51, 5.85, 32.7], [-6.32, 4.04, 32.62], [-5.02, 5.85, 31.67], [-7.87, 4.03, 30.8], [-9.15, 5.86, 29.9], [-5.58, 4.03, 29.82], [-6.91, 5.8, 28.84], [-9.86, 4.0, 27.84], [-8.58, 5.86, 27.08], [-6.31, 3.96, 26.92], [-5.07, 5.9, 26.26], [-4.03, 4.04, 39.2], [-2.76, 5.85, 38.39], [-0.47, 4.04, 38.28], [-10.77, 5.86, 37.44], [-2.16, 4.05, 36.55], [-3.47, 5.86, 35.52], [-11.44, 4.05, 35.43], [-1.21, 5.86, 34.56], [-4.05, 4.05, 33.65], [-2.75, 5.85, 32.7], [-0.55, 4.04, 32.62], [-10.78, 5.85, 31.67], [-2.07, 4.04, 30.77], [-3.39, 5.85, 29.92], [-11.35, 4.03, 29.73], [-1.14, 5.85, 28.83], [-4.07, 3.95, 27.92], [-2.81, 5.82, 27.11], [-0.61, 3.93, 26.81], [-10.81, 5.94, 26.17], [-9.79, 7.67, 39.2], [-8.52, 9.48, 38.39], [-6.23, 7.67, 38.28], [-5.0, 9.48, 37.44], [-7.92, 7.67, 36.55], [-9.24, 9.48, 35.52], [-5.67, 7.67, 35.43], [-6.97, 9.48, 34.56], [-9.81, 7.67, 33.65], [-8.51, 9.48, 32.7], [-6.32, 7.67, 32.62], [-5.02, 9.47, 31.67], [-7.89, 7.68, 30.83], [-9.18, 9.47, 29.89], [-5.61, 7.65, 29.88], [-6.92, 9.47, 28.83], [-9.8, 7.67, 28.02], [-8.52, 9.46, 27.04], [-6.32, 7.64, 27.13], [-5.16, 9.41, 26.17], [-4.03, 7.67, 39.2], [-2.76, 9.48, 38.39], [-0.47, 7.67, 38.28], [-10.77, 9.48, 37.44], [-2.16, 7.67, 36.55], [-3.47, 9.48, 35.52], [-11.44, 7.67, 35.43], [-1.21, 9.48, 34.56], [-4.05, 7.67, 33.65], [-2.75, 9.48, 32.7], [-0.55, 7.67, 32.62], [-10.78, 9.47, 31.67], [-2.13, 7.67, 30.81], [-3.4, 9.47, 29.8], [-11.38, 7.69, 29.9], [-1.17, 9.5, 28.77], [-4.02, 7.66, 28.0], [-2.81, 9.44, 26.88], [-0.56, 7.67, 27.12], [-10.83, 9.4, 26.26], [-9.79, 0.42, 39.2], [-8.52, 2.23, 38.39], [-6.23, 0.42, 38.28], [-5.0, 2.23, 37.44], [-7.92, 0.43, 36.55], [-9.24, 2.24, 35.52], [-5.67, 0.42, 35.43], [-6.97, 2.23, 34.56], [-9.81, 0.42, 33.65], [-8.51, 2.23, 32.7], [-6.32, 0.42, 32.62], [-5.02, 2.22, 31.67], [-7.87, 0.4, 30.8], [-9.16, 2.2, 29.92], [-5.6, 0.4, 29.79], [-6.9, 2.24, 28.85], [-9.79, 0.41, 27.95], [-8.54, 2.17, 27.07], [-6.33, 0.5, 26.95], [-4.88, 2.03, 25.77], [-4.03, 0.42, 39.2], [-2.76, 2.23, 38.39], [-0.47, 0.42, 38.28], [-10.77, 2.23, 37.44], [-2.16, 0.43, 36.55], [-3.47, 2.24, 35.52], [-11.44, 0.42, 35.43], [-1.21, 2.23, 34.56], [-4.05, 0.42, 33.65], [-2.75, 2.23, 32.7], [-0.55, 0.42, 32.62], [-10.78, 2.22, 31.67], [-2.11, 0.42, 30.78], [-3.39, 2.25, 29.9], [-11.38, 0.4, 29.75], [-1.16, 2.23, 28.78], [-4.06, 0.4, 27.88], [-2.82, 2.18, 26.98], [-0.41, 0.59, 26.83], [-10.55, 2.43, 25.85]], "largest_force_eV_per_A": 0.049}, "run_times": ["structure search with the learned potential PET-MAD and D3 (240 atoms): 656 s on 16 vCPUs (AMD EPYC).", "r²SCAN+rVV10 potentials and edges of a bulk crystal in our DFT code (2 atoms): 3 s on 16 vCPUs (AMD EPYC).", "HSE06 band edges of a bulk crystal in our DFT code (2 atoms): 8 s on 16 vCPUs (Intel Xeon).", "r²SCAN+rVV10 relaxation of a slab in our DFT code, 3 runs (120 to 240 atoms): 68 to 625 s each on 16 vCPUs (AMD EPYC).", "r²SCAN+rVV10 single point of a slab in our DFT code (240 atoms): 711 s on 60 vCPUs (Intel Xeon).", "r²SCAN+rVV10 single point of a slab in our DFT code, 2 runs (120 atoms): 242 to 251 s each on 16 vCPUs (Intel Xeon)."]}